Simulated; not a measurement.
{"material": "amorphous Si₅₁Ta₃₂Al₁₇ oxide", "family": "silicate, aluminate and oxynitride glasses", "design": {"Al": 17, "Mg": 0, "Sr": 0, "La": 0, "Y": 0, "Sc": 0, "Ta": 32, "Ti": 0, "nitrogen": 0}, "nominal_atomic_percent": {"Si": 16.59, "Ta": 10.41, "Al": 5.53, "O": 67.48}, "method": "One small cell of this glass, which a learned potential quenched from the melt. r²SCAN in the DFT code relaxed the atoms without spin, in a cell whose volume the potential had set, and HSE06 was run on the result. A gap lies between a cell's highest filled and lowest empty levels at Γ, so tail and defect states count. The formation energy is from the elements' crystals and O₂ and N₂ molecules, with no correction. The quench is many orders of magnitude faster than any real melt's, and the glass has no hydrogen or pores, so a deposited film may be denser or lighter. This composition may crystallise or unmix when it is really melted.", "check_against_measurements": "None of these values has been checked against measurements.", "atoms_in_the_cell": {"Al": 4, "O": 52, "Si": 13, "Ta": 8}, "shows_crystalline_order": false, "formation_energy_ev_per_atom": -2.954, "r2scan_gap_ev": 3.842, "hse06_gap_ev": 5.008, "relaxation": {"converged": true, "steps": 7, "energy_change_ev": -0.233, "largest_force_left_ev_per_angstrom": 0.032}, "structure_from_the_learned_potential": {"cubic_cell_side_angstrom": 10.634, "positions_angstrom": {"Al": [[10.328, 7.537, 4.051], [8.002, 9.757, 1.48], [3.827, 5.647, 3.991], [6.872, 7.598, 8.099]], "O": [[3.353, 3.347, 8.804], [6.749, 9.703, 2.702], [0.551, 4.31, 1.882], [8.885, 6.453, 4.324], [10.544, 10.588, 8.797], [5.285, 2.926, 10.514], [10.329, 0.831, 6.356], [4.109, 6.656, 5.325], [6.838, 0.946, 8.356], [3.067, 3.556, 1.451], [7.515, 2.257, 6.198], [0.357, 8.013, 8.127], [4.133, 10.006, 3.345], [6.732, 3.532, 8.376], [9.138, 2.216, 8.273], [0.996, 3.785, 9.997], [7.407, 3.044, 3.673], [3.688, 8.49, 0.247], [9.713, 10.089, 1.904], [5.07, 10.068, 9.332], [4.674, 5.172, 7.43], [7.45, 4.977, 5.624], [1.747, 10.558, 4.523], [2.778, 1.483, 2.674], [0.159, 7.669, 2.385], [0.898, 6.938, 5.21], [9.831, 5.636, 0.01], [7.138, 6.302, 9.382], [4.624, 5.59, 10.31], [5.41, 1.3, 2.119], [7.796, 7.406, 6.657], [3.558, 6.523, 2.475], [6.037, 0.872, 4.546], [3.334, 0.594, 0.12], [1.744, 6.124, 0.247], [0.468, 8.798, 0.0], [7.427, 9.04, 8.819], [5.41, 4.982, 3.609], [2.721, 6.996, 7.492], [7.285, 0.055, 0.193], [10.029, 9.175, 4.595], [8.643, 0.89, 4.189], [8.146, 8.065, 0.936], [2.589, 4.361, 4.097], [7.592, 5.381, 1.855], [2.353, 9.606, 8.956], [1.423, 4.764, 7.601], [1.157, 2.145, 8.019], [9.761, 5.723, 6.826], [5.22, 7.679, 7.622], [1.76, 9.747, 2.042], [0.435, 2.093, 3.704]], "Si": [[8.498, 6.187, 5.95], [5.614, 0.067, 3.19], [0.318, 9.076, 1.598], [0.759, 9.25, 9.116], [7.569, 2.249, 7.803], [7.393, 1.749, 4.691], [1.742, 3.527, 8.573], [3.615, 9.839, 9.928], [0.616, 4.95, 0.389], [4.214, 6.678, 6.91], [2.605, 10.54, 3.173], [6.696, 10.334, 9.383], [10.43, 1.293, 7.909]], "Ta": [[5.057, 4.204, 9.003], [0.917, 6.541, 7.016], [7.207, 4.882, 3.719], [4.125, 2.039, 1.02], [3.46, 6.686, 0.677], [8.131, 6.366, 0.332], [1.741, 3.232, 2.927], [10.428, 0.353, 4.587]]}}, "structure_relaxed_by_dft": {"cubic_cell_side_angstrom": 10.634, "positions_angstrom": {"Al": [[10.307, 7.511, 4.049], [8.042, 9.842, 1.46], [3.852, 5.579, 3.982], [6.865, 7.673, 8.062]], "O": [[3.31, 3.345, 8.83], [6.779, 9.783, 2.678], [0.537, 4.324, 1.899], [8.865, 6.43, 4.307], [10.568, 10.593, 8.872], [5.265, 2.86, 10.492], [10.313, 0.749, 6.416], [4.197, 6.575, 5.312], [6.775, 0.961, 8.317], [3.033, 3.523, 1.426], [7.574, 2.291, 6.196], [0.327, 8.033, 8.123], [4.156, 10.037, 3.369], [6.705, 3.546, 8.342], [9.113, 2.173, 8.308], [0.949, 3.754, 10.003], [7.509, 3.063, 3.666], [3.712, 8.428, 0.243], [9.761, 10.101, 1.91], [5.099, 10.05, 9.406], [4.647, 5.263, 7.561], [7.329, 5.043, 5.561], [1.733, 10.538, 4.525], [2.745, 1.458, 2.654], [0.132, 7.643, 2.382], [0.875, 6.911, 5.208], [9.861, 5.678, 10.624], [7.178, 6.411, 9.398], [4.692, 5.555, 10.367], [5.386, 1.346, 2.134], [7.747, 7.427, 6.606], [3.581, 6.474, 2.467], [6.069, 0.92, 4.541], [3.282, 0.538, 0.14], [1.786, 6.064, 0.205], [0.491, 8.759, 0.015], [7.462, 9.093, 8.791], [5.415, 4.867, 3.55], [2.684, 7.03, 7.372], [7.349, 0.129, 0.16], [10.02, 9.151, 4.603], [8.683, 0.896, 4.194], [8.189, 8.137, 0.899], [2.603, 4.307, 4.11], [7.541, 5.484, 1.819], [2.375, 9.554, 8.955], [1.392, 4.779, 7.614], [1.131, 2.148, 8.007], [9.707, 5.737, 6.804], [5.197, 7.746, 7.608], [1.784, 9.68, 2.084], [0.475, 2.107, 3.784]], "Si": [[8.439, 6.194, 5.927], [5.626, 0.106, 3.197], [0.336, 9.053, 1.611], [0.776, 9.232, 9.133], [7.554, 2.251, 7.81], [7.442, 1.762, 4.694], [1.7, 3.539, 8.573], [3.631, 9.798, 9.943], [0.604, 4.936, 0.401], [4.204, 6.728, 6.903], [2.613, 10.524, 3.192], [6.719, 10.365, 9.376], [10.416, 1.271, 7.949]], "Ta": [[5.024, 4.175, 9.019], [0.863, 6.548, 7.019], [7.209, 4.879, 3.673], [4.092, 2.007, 0.996], [3.48, 6.631, 0.674], [8.169, 6.44, 0.326], [1.723, 3.199, 2.935], [10.442, 0.309, 4.636]]}}, "run_times": ["a learned potential's quench at 7 K/ps in LAMMPS, 4 melts to a run, 4 runs (400 to 403 atoms): 3,708 to 4,207 s each on 4 vCPUs (AMD EPYC).", "a learned potential's quench of 6 small cells in LAMMPS (77 atoms): 247 s on 4 vCPUs (AMD EPYC).", "r²SCAN relaxation, 6 runs (77 to 83 atoms): 45 to 110 s each on 16 vCPUs (Intel Xeon).", "r²SCAN single point, 6 runs (77 to 83 atoms): 6 to 15 s each on 16 vCPUs (Intel Xeon).", "HSE06 single point, 6 runs (77 to 83 atoms): 18 to 31 s each on 16 vCPUs (Intel Xeon)."]}